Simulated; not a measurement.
{"formula": "YPd2Ag3", "space_group": "P6/mmm", "property": "plasma frequency and Fermi velocity", "method": {"name": "r²SCAN", "program": "The DFT code and BoltzTraP2 26.3.1", "known_error": "In our tests on 28 metals, its plasma frequencies missed the measured ones by 13% in the median and were mostly too high, most of all in the magnets Fe and FeSn, at 1.7 and 2.6 times the measured."}, "notes": ["BoltzTraP2 interpolated the bands from 915 irreducible k-points. The sums over the Fermi surface are at 300 K, without spin–orbit coupling. The plasma frequency is Drude's, unscreened. All electrons are taken to have one mean free path λ, which isn't calculated. Correlations that make electrons heavier are left out."], "structure": {"cell": {"a": 5.352, "c": 4.614}, "sites": [["Y", "1a", 0, 0, 0], ["Pd", "2c", "1/3", "2/3", 0], ["Ag", "3g", 0.5, 0, 0.5]], "relaxed_in": "r²SCAN", "starting_structure": "a guess, made by putting other elements into a known structure and scaling its cell"}, "values": {"plasma_frequency_eV": 5.14, "rms_fermi_velocity_1e5_m_per_s": 7.36, "resistivity_times_mean_free_path_1e-16_ohm_m2": 14.4, "lowest_plasma_frequency_eV": 4.44, "highest_plasma_frequency_eV": 6.31, "resistivity_times_mean_free_path_along_best_axis_1e-16_ohm_m2": 10.1, "resistivity_times_mean_free_path_along_worst_axis_1e-16_ohm_m2": 18.4}, "ground_state": {"method": "r²SCAN", "program": "dft", "energy_above_hull_meV_per_atom": 130, "magnetic_order": "none"}, "notes_on_the_results": {"notes": ["The plasma frequency is 4.44 eV in the ab plane and 6.31 along c, with a root mean square of 5.14. On their own k-mesh, these sums have 0.36 states per eV and atom at the Fermi level.", "The resistivity times λ is 18.4 × 10⁻¹⁶ Ω m² in the ab plane and 10.1 along c, with a harmonic mean of 14.4."]}, "run_times": {"this_property": ["r²SCAN single point with band energies, 2 runs (6 atoms, 576 k-points): 7 s (bands at 72 k-points) and 10 s (bands at 152 k-points) on 4 vCPUs (AMD EPYC).", "r²SCAN single point with band energies, 5 runs (6 atoms, 576 k-points): from 7 s (bands at 363 k-points) to 13 s (bands at 915 k-points) on 16 vCPUs (AMD EPYC), summing to 44 s.", "BoltzTraP2, band interpolation and Boltzmann transport, 4 runs (6 atoms, 4 bands): from 7 s (72 irreducible k-points) to 12 s (915 irreducible k-points) on 4 vCPUs (AMD EPYC), summing to 33 s.", "Together these used 15 vCPU-minutes."]}}